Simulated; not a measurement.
{"formula": "Fr2Hg3Te2", "space_group": "C2/m", "property": "Bader charges", "method": {"name": "r²SCAN+rVV10, with Bader's analysis of the density", "program": "our DFT code", "known_error": "In our tests on over 100 crystals, our DFT code's and VASP's mean charges of an element differed by 0.01 e in the median, and by about 0.3 e at most, in perchlorates, where our DFT code's match a calculation with all the electrons."}, "notes": ["Sites are numbered by element in the order of the structure's list, and are given only where an element's atoms differ by 0.05 e or more.", "A Bader charge is not an oxidation state: in a salt it's usually smaller, and in an alloy it also counts how the atoms share the space.", "Our own script averages the atoms' charges, and gives any maximum of the density on a bond between two like atoms of a non-metal or metalloid to those atoms.", "The values leave out spin–orbit coupling.", "The remaining notes are on the crystal's structure and ground state.", "Nearly all the compounds of Fr from which the hull is built are copies of like elements' compounds, so a missing competing phase is likelier than usual."], "caution": "The crystal's structure or ground state is in some doubt; see the notes after the results.", "values": {"mean_charges_e": {"Fr": 0.77, "Hg": -0.04, "Te": -0.7}, "charges_of_unlike_sites_e": {"Hg1": -0.1, "Hg2": -0.01}, "mean_basin_volumes_Å3": {"Fr": 42.5, "Hg": 32.6, "Te": 48.6}}, "structure": {"cell": {"a": 14.577, "b": 4.821, "c": 7.966, "beta": 89.4}, "sites": [["Fr", "4i", 0.3565, 0, 0.7512], ["Hg", "2a", 0, 0, 0], ["Hg", "4i", 0.0686, 0, 0.6165], ["Te", "4i", 0.3489, 0, 0.2524]], "relaxed_in": "r²SCAN+rVV10", "starting_structure": "a guess, made by putting other elements into another crystal's structure, with its cell estimated from like compounds, by learned potentials and a fit to DFT's volumes"}, "ground_state": {"method": "r²SCAN+rVV10", "program": "our DFT code", "energy_above_hull_meV_per_atom": 55, "magnetic_order": "none"}, "notes_on_the_results": {"notes": ["The remaining notes are on the crystal's structure and ground state.", "In r²SCAN+rVV10, a gap as narrow as this crystal's is often half the real one, or less."]}, "run_times": {"this_property": ["Our DFT code, r²SCAN+rVV10 single point with Bader charges (7 atoms, 144 k-points): 55 s on 4 vCPUs (Intel Xeon)."]}}